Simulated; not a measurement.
{"material": "R-3m Ba₃P₂O₈(0001) on R-3m Bi₂Te₂S(0001)", "family": "junctions of semiconductors and insulators", "design": {"substrate": "Bi2Te2S", "film": "Ba3P2O8", "fit": 1}, "method": "One abrupt interface between two stoichiometric slabs in vacuum, at 0 K, with the film strained to the substrate. Indices are on the axes of each space group's standard setting. Each crystal was relaxed beforehand in r²SCAN+rVV10 in VASP. The learned potential PET-MAD ranked its faces and endings, and with D3 chose the arrangement, and but for magnetic metals and some other magnets set the film's thinning and inner displacements and each slab's far face, which DFT holds as they are. r²SCAN+rVV10 in our DFT code (PAW, 480 eV, dipole correction) relaxed up to 6 Å on each side of the interface, and the same atoms of each slab alone, for up to three pairs of endings. The values are those of the pair with the highest work of separation less the cost of its two cuts, which is the potential's less what the bare slabs gain in DFT. Band edges are those of the unstrained bulk crystals in HSE06, plus any spin–orbit shift, lined up by the atoms' potentials in each slab's middle, and followed to the interface along any field there. The spin–orbit shifts of Bi₂Te₂S are HSE06's own, on that build. They're how far the whole zone's edges move, against the mean potential, when the coupling is turned on. The spin–orbit shifts of Ba₃P₂O₈ are from r²SCAN in VASP.", "check_against_measurements": {"summary": "The valence offsets were compared with published measurements on 103 pairs, whatever face was measured, and the conduction offsets on 40, many of them derived from measured gaps. They were 0.91 and 0.93 eV off (root mean square). Half of the valence offsets were within 0.38 eV, but 19 missed by over 1 eV, and the worst by 3.9 eV. Sorted afterwards, those with a face that is said to be made neutral by a partly filled plane, or with a warning of a field, did no better than predicting no change, and those with a gap of over 6 eV were about 1.2 eV off. The work and the dipole are unchecked. About a fifth of the library was added after this comparison: most of its magnets, ordered alloys and semimetals, every crystal of over 24 atoms, and those with Pr, Nd or a noble gas.", "properties": {"valence offset": {"bar": "missed, with a mean error in a change of 0.92 eV, against a bar of 0.35 and 1.76 for predicting no change", "least_change_taken_as_resolved": "0.95 eV"}, "conduction offset": {"bar": "missed, with a mean error in a change of 0.70 eV, against a bar of 0.35 and 1.42 for predicting no change", "least_change_taken_as_resolved": "0.95 eV"}}}, "known_limit": "Our DFT code often warns that a k-mesh, which is shifted off Γ, lacks the crystal's symmetry. For 107 bulk crystals with that warning, the HSE06 gaps were within 0.1 eV of VASP's. Its effect on the slabs is untested.", "warnings": ["Nothing tests how far the two crystals would react in time, or whether this interface could be grown. Other faces, endings or oxygen contents can give very different values."], "caution": "Some of these results are doubtful; see the notes after them.", "substrate": {"formula": "Bi2Te2S", "space_group": "R-3m", "lattice_lengths_A": [4.259, 4.259, 30.581], "face": "(0001)", "cells_in_the_ending": 1, "outer_planes_before_relaxing": "Te, Bi at 1.8 Å", "on_the_relaxed_bare_face": "each element's outermost atom lies at a depth of 0.0 Å for Te, 1.8 Å for Bi and 3.5 Å for S", "hse06_gap_eV": 0.14, "r2scan_rvv10_gap_without_spin_orbit_coupling_eV": 0.61, "spin_orbit_coupling_included": true, "bare_ionisation_energy_eV": 5.33, "bare_electron_affinity_eV": 5.19}, "film": {"formula": "Ba3P2O8", "space_group": "R-3m", "lattice_lengths_A": [5.575, 5.575, 20.902], "face": "(0001)", "cells_in_the_ending": 1, "outer_planes_before_relaxing": "Ba, O₃ at 0.5 Å, P at 1.1 Å, BaO₂ at 2.6 Å", "on_the_relaxed_bare_face": "each element's outermost atom lies at a depth of 0.0 Å for Ba, 0.4 Å for O and 0.9 Å for P", "note": "The lattice lengths are the unstrained crystal's, and the bare levels the strained film's.", "hse06_gap_eV": 7.06, "r2scan_rvv10_gap_without_spin_orbit_coupling_eV": 5.98, "spin_orbit_coupling_included": true, "bare_ionisation_energy_eV": 5.36, "bare_electron_affinity_eV": -1.7}, "fit": "4 cells of Ba₃P₂O₈(0001) on 7 of Bi₂Te₂S(0001), with [2-1-10] along [41-50], in 110.0 Å² and 261 atoms; the film is strained by +1.1% and +1.1% in the plane and −0.5% along its normal", "values": {"valence_offset_eV": -0.29, "conduction_offset_eV": 6.63, "work_of_separation_J_per_m2": 0.24, "shortest_distance_across_A": 3.54, "interface_dipole_eV": -0.27, "alignment": "straddling (type I), with the lower conduction edge in Bi₂Te₂S and the higher valence edge in Bi₂Te₂S"}, "standard_errors": {}, "definitions": {"valence_offset_eV": "The film's valence edge less the substrate's.", "conduction_offset_eV": "The film's conduction edge less the substrate's.", "work_of_separation_J_per_m2": "The energy to part the interface into two relaxed slabs, with the film still strained.", "shortest_distance_across_A": "The shortest distance between an atom of the substrate and one of the film.", "interface_dipole_eV": "How far joining raises the film's levels against the substrate's, from where a common vacuum level puts them."}, "search": ["the learned potential PET-MAD, with D3's dispersion, relaxed 32 placings, and has a work of separation of 0.29 J/m² for this one", "Bi₂Te₂S ends, before relaxing and in one cell of its face, in Te, Bi at 1.8 Å", "Ba₃P₂O₈ ends, before relaxing and in one cell of its face, in Ba, O₃ at 0.5 Å, P at 1.1 Å, BaO₂ at 2.6 Å"], "other_endings": [], "bonding": "shortest distance across 3.54 Å (Ba–Te, the film's atom first); contacts within 1.17 times their covalent radii and 0.7 Å of both atoms' shortest: Ba–Te 4.5 per nm² at 3.54–4.00 Å", "structure": {"cell_A": [[-2.13, 11.066, 0.0], [-8.518, -7.377, 0.0], [0.0, 0.0, 64.0]], "symbols": "Te Bi S Bi Te Te Bi S Bi Te Te Bi S Bi Te Te Bi S Bi Te Te Bi S Bi Te Te Bi S Bi Te Te Bi S Bi Te Te Bi S Bi Te Te Bi S Bi Te Te Bi S Bi Te Te Bi S Bi Te Te Bi S Bi Te Te Bi S Bi Te Te Bi S Bi Te Te Bi S Bi Te Te Bi S Bi Te Te Bi S Bi Te Te Bi S Bi Te Te Bi S Bi Te Te Bi S Bi Te Te Bi S Bi Te Ba O O O P O Ba O P O O O Ba Ba O O O P O Ba O P O O O Ba Ba O O O P O Ba O P O O O Ba Ba O O O P O Ba O P O O O Ba Ba O O O P O Ba O P O O O Ba Ba O O O P O Ba O P O O O Ba Ba O O O P O Ba O P O O O Ba Ba O O O P O Ba O P O O O Ba Ba O O O P O Ba O P O O O Ba Ba O O O P O Ba O P O O O Ba Ba O O O P O Ba O P O O O Ba Ba O O O P O Ba O P O O O Ba", "substrate_atoms": 105, "positions_from_the_learned_potential_A": [[-4.25, 0.0, 7.26], [-4.25, -2.45, 9.03], [-6.38, -1.23, 10.77], [-4.26, -0.0, 12.5], [-4.26, -2.46, 14.27], [-6.39, -1.23, 17.45], [-6.39, -3.69, 19.23], [-4.26, -2.46, 20.96], [-6.39, -1.23, 22.69], [-6.39, -3.69, 24.47], [-4.26, -2.46, 27.65], [-6.39, -1.23, 29.42], [-6.39, -3.68, 31.16], [-4.27, -2.43, 32.89], [-6.38, -1.23, 34.7], [-6.38, 3.69, 7.26], [-6.38, 1.24, 9.03], [-8.51, 2.46, 10.77], [-6.39, 3.69, 12.5], [-6.39, 1.23, 14.27], [-8.52, 2.46, 17.45], [-8.52, 0.0, 19.23], [-6.39, 1.23, 20.96], [-8.52, 2.46, 22.69], [-8.52, 0.0, 24.47], [-6.39, 1.23, 27.65], [-8.52, 2.46, 29.42], [-8.52, -0.01, 31.17], [-6.36, 1.19, 32.87], [-8.48, 2.47, 34.61], [-2.12, 3.69, 7.26], [-2.12, 1.24, 9.03], [-4.25, 2.46, 10.77], [-2.13, 3.69, 12.5], [-2.13, 1.23, 14.27], [-4.26, 2.46, 17.45], [-4.26, 0.0, 19.23], [-2.13, 1.23, 20.96], [-4.26, 2.46, 22.69], [-4.26, 0.0, 24.47], [-2.13, 1.23, 27.65], [-4.26, 2.46, 29.42], [-4.26, 0.01, 31.16], [-2.14, 1.21, 32.93], [-4.26, 2.49, 34.63], [-4.25, 7.38, 7.26], [-4.25, 4.92, 9.03], [-6.38, 6.15, 10.77], [-4.26, 7.38, 12.5], [-4.26, 4.92, 14.27], [-6.39, 6.15, 17.45], [-6.39, 3.69, 19.23], [-4.26, 4.92, 20.96], [-6.39, 6.15, 22.69], [-6.39, 3.69, 24.47], [-4.26, 4.92, 27.65], [-6.39, 6.15, 29.42], [-6.39, 3.69, 31.15], [-4.23, 4.94, 32.83], [-6.43, 6.12, 34.52], [-6.38, -3.69, 7.26], [-8.51, 4.92, 9.03], [-8.51, -4.92, 10.77], [-6.39, -3.69, 12.5], [-8.52, 4.92, 14.27], [-8.52, -4.92, 17.45], [-10.65, 3.69, 19.23], [-8.52, 4.92, 20.96], [-8.52, -4.92, 22.69], [-10.65, 3.69, 24.47], [-8.52, 4.92, 27.65], [-8.52, -4.92, 29.42], [-2.15, 11.05, 31.15], [-8.57, 4.9, 32.81], [-8.51, -4.95, 34.67], [-8.51, 0.0, 7.26], [-8.51, -2.45, 9.03], [-2.12, 6.15, 10.77], [-8.52, -0.0, 12.5], [-8.52, -2.46, 14.27], [-2.13, 6.15, 17.45], [-2.13, 3.69, 19.23], [-8.52, -2.46, 20.96], [-2.13, 6.15, 22.69], [-2.13, 3.69, 24.47], [-8.52, -2.46, 27.65], [-2.13, 6.15, 29.42], [-2.11, 3.69, 31.16], [-8.54, -2.46, 32.91], [-2.16, 6.15, 34.69], [-10.64, 3.69, 7.26], [-2.12, 8.61, 9.03], [-2.12, -1.23, 10.77], [-0.0, -0.0, 12.5], [-2.13, 8.61, 14.27], [-2.13, -1.23, 17.45], [-4.26, 7.38, 19.23], [-2.13, 8.61, 20.96], [-2.13, -1.23, 22.69], [-4.26, 7.38, 24.47], [-2.13, 8.61, 27.65], [-2.13, -1.23, 29.42], [-4.26, 7.37, 31.16], [-2.14, 8.61, 32.91], [-2.13, -1.24, 34.71], [-3.61, 3.89, 56.74], [-1.0, 2.8, 56.31], [-2.91, 1.17, 56.32], [-0.53, 0.33, 56.33], [-1.48, 1.43, 55.78], [-1.47, 1.42, 54.24], [-4.67, 0.82, 54.3], [-3.6, 3.89, 54.25], [-7.86, 0.2, 52.7], [-4.09, 2.52, 52.19], [-6.43, 0.47, 52.19], [-3.49, -0.53, 52.19], [-1.48, 1.43, 51.65], [-4.67, 0.82, 49.93], [-2.05, -0.26, 49.39], [-8.24, -5.6, 49.39], [-2.66, 2.78, 49.39], [-7.87, 0.2, 48.87], [-2.54, -1.64, 47.33], [-1.48, 1.44, 47.32], [-4.67, 0.82, 47.32], [-4.67, 0.82, 45.78], [-5.16, -0.56, 45.25], [-3.24, 1.09, 45.26], [-5.62, 1.93, 45.26], [-2.54, -1.64, 44.72], [-1.48, 1.43, 43.0], [-4.2, 2.19, 42.49], [-6.11, 0.54, 42.49], [-3.72, -0.29, 42.5], [-4.68, 0.81, 41.97], [-4.68, 0.8, 40.43], [-2.54, -1.63, 40.36], [-1.53, 1.44, 40.43], [-1.49, 1.44, 38.89], [-1.95, 0.07, 38.35], [-8.57, -5.66, 38.39], [-2.43, 2.54, 38.34], [-4.69, 0.8, 37.89], [-6.8, -5.33, 56.74], [-6.32, 4.65, 56.31], [-8.23, 3.01, 56.32], [-5.86, 2.18, 56.33], [-6.8, 3.28, 55.78], [-6.8, 3.27, 54.24], [-10.0, 2.67, 54.3], [-6.8, -5.33, 54.25], [-2.54, -1.64, 52.7], [-9.42, 4.36, 52.19], [-3.24, 9.69, 52.19], [-8.81, 1.31, 52.19], [-6.8, 3.28, 51.65], [-10.0, 2.66, 49.93], [-7.38, 1.58, 49.39], [-5.04, 3.63, 49.39], [-7.98, 4.63, 49.39], [-2.54, -1.64, 48.87], [-7.87, 0.2, 47.33], [-6.8, 3.28, 47.32], [-9.99, 2.66, 47.32], [-9.99, 2.66, 45.78], [-1.96, 8.67, 45.25], [-8.56, 2.93, 45.26], [-0.29, 0.08, 45.26], [-7.86, 0.2, 44.72], [-6.8, 3.28, 43.0], [-9.52, 4.05, 42.49], [-2.92, 9.77, 42.5], [-9.05, 1.57, 42.5], [-10.0, 2.67, 41.97], [-10.01, 2.66, 40.44], [-7.88, 0.23, 40.35], [-6.82, 3.24, 40.43], [-6.81, 3.27, 38.89], [-7.27, 1.9, 38.34], [-5.38, 3.55, 38.38], [-7.76, 4.37, 38.37], [-10.03, 2.68, 37.9], [-2.54, -1.64, 56.74], [-2.06, 8.34, 56.31], [-3.97, 6.7, 56.32], [-1.6, 5.86, 56.33], [-2.54, 6.96, 55.78], [-2.54, 6.96, 54.24], [-5.74, 6.36, 54.3], [-2.54, -1.64, 54.25], [-6.8, -5.33, 52.7], [-5.16, 8.05, 52.19], [-7.5, 6.0, 52.19], [-4.55, 5.0, 52.19], [-2.54, 6.97, 51.65], [-5.74, 6.35, 49.93], [-3.12, 5.27, 49.39], [-9.3, -0.06, 49.39], [-3.72, 8.32, 49.39], [-6.8, -5.33, 48.87], [-3.61, 3.89, 47.33], [-2.54, 6.97, 47.32], [-5.73, 6.35, 47.32], [-5.74, 6.35, 45.78], [-6.22, 4.98, 45.25], [-4.3, 6.62, 45.26], [-4.55, -3.6, 45.26], [-3.61, 3.89, 44.72], [-2.54, 6.97, 43.0], [-5.25, 7.73, 42.5], [-7.16, 6.07, 42.51], [-4.77, 5.24, 42.51], [-5.73, 6.35, 41.99], [-5.73, 6.33, 40.46], [-3.59, 3.87, 40.36], [-2.52, 6.98, 40.44], [-2.53, 6.97, 38.89], [-3.01, 5.59, 38.37], [-9.63, -0.13, 38.35], [-3.49, 8.06, 38.37], [-5.71, 6.34, 37.95], [-7.87, 0.2, 56.74], [-5.25, -0.88, 56.31], [-7.16, -2.52, 56.32], [-4.79, -3.36, 56.33], [-5.74, -2.26, 55.78], [-5.73, -2.26, 54.24], [-8.93, -2.86, 54.3], [-7.86, 0.2, 54.25], [-3.61, 3.89, 52.7], [-8.35, -1.17, 52.19], [-2.17, 4.16, 52.19], [-7.75, -4.22, 52.19], [-5.74, -2.26, 51.65], [-8.93, -2.87, 49.93], [-6.31, -3.95, 49.39], [-3.98, -1.91, 49.39], [-6.92, -0.9, 49.39], [-3.61, 3.89, 48.87], [-6.8, -5.33, 47.33], [-5.74, -2.25, 47.32], [-8.93, -2.87, 47.32], [-8.93, -2.87, 45.78], [-0.9, 3.13, 45.25], [-7.5, -2.6, 45.26], [-1.36, 5.62, 45.26], [-6.8, -5.33, 44.72], [-5.74, -2.26, 43.0], [-8.45, -1.49, 42.48], [-1.84, 4.24, 42.49], [-7.97, -3.97, 42.49], [-8.93, -2.87, 41.97], [-8.93, -2.88, 40.43], [-6.79, -5.31, 40.35], [-5.72, -2.31, 40.43], [-5.74, -2.26, 38.88], [-6.21, -3.62, 38.33], [-4.31, -1.97, 38.36], [-6.69, -1.16, 38.39], [-8.93, -2.86, 37.88]], "relaxed_positions_A": [[-4.25, 0.0, 7.26], [-4.25, -2.45, 9.03], [-6.38, -1.23, 10.77], [-4.26, 0.0, 12.5], [-4.26, -2.46, 14.27], [-6.39, -1.23, 17.45], [-6.39, -3.69, 19.23], [-4.26, -2.46, 20.96], [-6.39, -1.23, 22.69], [-6.39, -3.69, 24.47], [-4.26, -2.46, 27.65], [-6.39, -1.23, 29.42], [-6.39, -3.66, 31.16], [-4.27, -2.41, 32.89], [-6.37, -1.23, 34.72], [-6.38, 3.69, 7.26], [-6.38, 1.24, 9.03], [-8.51, 2.46, 10.77], [-6.39, 3.69, 12.5], [-6.39, 1.23, 14.27], [-8.52, 2.46, 17.45], [-8.52, 0.0, 19.23], [-6.39, 1.23, 20.96], [-8.52, 2.46, 22.69], [-8.52, 0.0, 24.47], [-6.39, 1.23, 27.65], [-8.52, 2.46, 29.42], [-8.53, -0.01, 31.17], [-6.35, 1.2, 32.88], [-8.47, 2.47, 34.62], [-2.12, 3.69, 7.26], [-2.12, 1.24, 9.03], [-4.25, 2.46, 10.77], [-2.13, 3.69, 12.5], [-2.13, 1.23, 14.27], [-4.26, 2.46, 17.45], [-4.26, 0.0, 19.23], [-2.13, 1.23, 20.96], [-4.26, 2.46, 22.69], [-4.26, 0.0, 24.47], [-2.13, 1.23, 27.65], [-4.26, 2.46, 29.42], [-4.25, 0.01, 31.16], [-2.13, 1.22, 32.95], [-4.25, 2.51, 34.65], [-4.25, 7.38, 7.26], [-4.25, 4.92, 9.03], [-6.38, 6.15, 10.77], [-4.26, 7.38, 12.5], [-4.26, 4.92, 14.27], [-6.39, 6.15, 17.45], [-6.39, 3.69, 19.23], [-4.26, 4.92, 20.96], [-6.39, 6.15, 22.69], [-6.39, 3.69, 24.47], [-4.26, 4.92, 27.65], [-6.39, 6.15, 29.42], [-6.39, 3.68, 31.15], [-4.22, 4.95, 32.84], [-6.43, 6.13, 34.52], [-6.38, -3.69, 7.26], [-8.51, 4.92, 9.03], [-8.51, -4.92, 10.77], [-6.39, -3.69, 12.5], [-8.52, 4.92, 14.27], [-8.52, -4.92, 17.45], [-10.65, 3.69, 19.23], [-8.52, 4.92, 20.96], [-8.52, -4.92, 22.69], [-10.65, 3.69, 24.47], [-8.52, 4.92, 27.65], [-8.52, -4.92, 29.42], [-2.15, 11.04, 31.15], [-8.56, 4.9, 32.81], [-8.49, -4.96, 34.69], [-8.51, 0.0, 7.26], [-8.51, -2.45, 9.03], [-2.12, 6.15, 10.77], [-8.52, 0.0, 12.5], [-8.52, -2.46, 14.27], [-2.13, 6.15, 17.45], [-2.13, 3.69, 19.23], [-8.52, -2.46, 20.96], [-2.13, 6.15, 22.69], [-2.13, 3.69, 24.47], [-8.52, -2.46, 27.65], [-2.13, 6.15, 29.42], [-2.1, 3.69, 31.17], [-8.53, -2.46, 32.93], [-2.16, 6.16, 34.71], [-10.64, 3.69, 7.26], [-2.12, 8.61, 9.03], [-2.12, -1.23, 10.77], [0.0, 0.0, 12.5], [-2.13, 8.61, 14.27], [-2.13, -1.23, 17.45], [-4.26, 7.38, 19.23], [-2.13, 8.61, 20.96], [-2.13, -1.23, 22.69], [-4.26, 7.38, 24.47], [-2.13, 8.61, 27.65], [-2.13, -1.23, 29.42], [-4.25, 7.38, 31.16], [-2.13, 8.61, 32.93], [-2.14, -1.23, 34.74], [-3.61, 3.89, 56.76], [-1.0, 2.8, 56.33], [-2.91, 1.17, 56.33], [-0.54, 0.33, 56.34], [-1.48, 1.43, 55.8], [-1.48, 1.42, 54.26], [-4.68, 0.82, 54.31], [-3.61, 3.89, 54.26], [-7.87, 0.2, 52.72], [-4.1, 2.52, 52.2], [-6.43, 0.47, 52.2], [-3.49, -0.53, 52.2], [-1.48, 1.43, 51.67], [-4.68, 0.82, 49.95], [-2.06, -0.27, 49.41], [-8.24, -5.6, 49.41], [-2.66, 2.78, 49.41], [-7.87, 0.2, 48.88], [-2.54, -1.64, 47.35], [-1.48, 1.43, 47.34], [-4.67, 0.82, 47.33], [-4.67, 0.82, 45.8], [-5.16, -0.56, 45.27], [-3.24, 1.08, 45.27], [-5.62, 1.93, 45.27], [-2.54, -1.64, 44.73], [-1.48, 1.43, 43.01], [-4.2, 2.19, 42.48], [-6.11, 0.54, 42.49], [-3.72, -0.29, 42.49], [-4.68, 0.81, 41.97], [-4.68, 0.81, 40.43], [-2.55, -1.63, 40.37], [-1.52, 1.44, 40.4], [-1.49, 1.44, 38.86], [-1.96, 0.06, 38.32], [-8.58, -5.67, 38.35], [-2.43, 2.54, 38.31], [-4.69, 0.8, 37.92], [-6.8, -5.33, 56.76], [-6.32, 4.65, 56.33], [-8.23, 3.01, 56.33], [-5.86, 2.17, 56.34], [-6.8, 3.27, 55.8], [-6.8, 3.27, 54.26], [-10.0, 2.67, 54.31], [-6.8, -5.33, 54.26], [-2.54, -1.64, 52.72], [-9.42, 4.36, 52.2], [-3.24, 9.69, 52.2], [-8.82, 1.31, 52.2], [-6.8, 3.28, 51.67], [-10.0, 2.66, 49.95], [-7.38, 1.58, 49.41], [-5.04, 3.62, 49.41], [-7.98, 4.63, 49.41], [-2.54, -1.64, 48.88], [-7.87, 0.2, 47.35], [-6.8, 3.28, 47.34], [-10.0, 2.66, 47.33], [-10.0, 2.66, 45.8], [-1.97, 8.66, 45.27], [-8.56, 2.93, 45.27], [-0.3, 0.08, 45.27], [-7.87, 0.2, 44.73], [-6.8, 3.28, 43.01], [-9.52, 4.05, 42.48], [-2.92, 9.77, 42.49], [-9.05, 1.56, 42.49], [-10.0, 2.67, 41.98], [-10.01, 2.66, 40.43], [-7.88, 0.22, 40.37], [-6.82, 3.26, 40.4], [-6.81, 3.27, 38.86], [-7.28, 1.9, 38.32], [-5.38, 3.55, 38.34], [-7.76, 4.37, 38.33], [-10.02, 2.68, 37.93], [-2.54, -1.64, 56.76], [-2.06, 8.34, 56.33], [-3.97, 6.7, 56.33], [-1.6, 5.86, 56.34], [-2.54, 6.96, 55.8], [-2.54, 6.95, 54.26], [-5.74, 6.36, 54.31], [-2.54, -1.64, 54.26], [-6.8, -5.33, 52.72], [-5.16, 8.05, 52.2], [-7.5, 6.0, 52.2], [-4.56, 5.0, 52.2], [-2.54, 6.96, 51.67], [-5.74, 6.35, 49.95], [-3.12, 5.27, 49.41], [-9.3, -0.06, 49.41], [-3.73, 8.32, 49.41], [-6.8, -5.33, 48.88], [-3.61, 3.89, 47.35], [-2.54, 6.97, 47.34], [-5.74, 6.35, 47.33], [-5.74, 6.35, 45.8], [-6.22, 4.98, 45.27], [-4.3, 6.62, 45.27], [-4.56, -3.61, 45.27], [-3.61, 3.89, 44.73], [-2.55, 6.96, 43.01], [-5.25, 7.73, 42.5], [-7.17, 6.07, 42.5], [-4.78, 5.24, 42.5], [-5.73, 6.35, 41.99], [-5.74, 6.34, 40.45], [-3.6, 3.87, 40.37], [-2.52, 6.98, 40.41], [-2.53, 6.97, 38.86], [-3.01, 5.59, 38.34], [-9.63, -0.13, 38.31], [-3.49, 8.06, 38.33], [-5.71, 6.34, 37.97], [-7.87, 0.2, 56.76], [-5.26, -0.89, 56.33], [-7.17, -2.52, 56.33], [-4.79, -3.36, 56.34], [-5.74, -2.26, 55.8], [-5.73, -2.27, 54.26], [-8.94, -2.87, 54.31], [-7.86, 0.2, 54.26], [-3.61, 3.89, 52.72], [-8.35, -1.17, 52.2], [-2.17, 4.16, 52.2], [-7.75, -4.22, 52.2], [-5.74, -2.26, 51.67], [-8.93, -2.87, 49.95], [-6.32, -3.95, 49.41], [-3.98, -1.91, 49.41], [-6.92, -0.91, 49.41], [-3.61, 3.89, 48.88], [-6.8, -5.33, 47.35], [-5.74, -2.26, 47.34], [-8.93, -2.87, 47.33], [-8.93, -2.87, 45.8], [-0.9, 3.13, 45.27], [-7.5, -2.6, 45.27], [-1.36, 5.62, 45.27], [-6.8, -5.33, 44.73], [-5.74, -2.26, 43.01], [-8.45, -1.49, 42.48], [-1.85, 4.23, 42.48], [-7.98, -3.98, 42.48], [-8.93, -2.87, 41.97], [-8.93, -2.88, 40.42], [-6.79, -5.32, 40.36], [-5.72, -2.29, 40.41], [-5.74, -2.27, 38.86], [-6.22, -3.63, 38.31], [-4.31, -1.98, 38.32], [-6.69, -1.16, 38.35], [-8.93, -2.86, 37.92]], "largest_force_eV_per_A": 0.079}, "notes_on_the_results": {"warnings": ["Spin–orbit coupling may close or invert Bi₂Te₂S's gap, so its edges may be out by a few tenths of an eV.", "The comparison with measurements had no search of the whole zone, and took every spin–orbit shift from r²SCAN, so it doesn't test how the edges of Bi₂Te₂S are found here."]}, "run_times": ["structure search with the learned potential PET-MAD and D3 (261 atoms): 695 s on 16 vCPUs (Intel Xeon).", "r²SCAN+rVV10 potentials and edges of a bulk crystal in our DFT code, 2 runs (5 to 13 atoms): 5 to 14 s each on 16 vCPUs (AMD EPYC).", "HSE06 band edges of a bulk crystal in our DFT code, 2 runs (5 to 13 atoms): 16 to 21 s each on 16 vCPUs (AMD EPYC, Intel Xeon).", "r²SCAN+rVV10 relaxation of a slab in our DFT code, 3 runs (105 to 261 atoms): 70 to 1,285 s each on 16 vCPUs (AMD EPYC).", "r²SCAN+rVV10 single point of a slab in our DFT code, 3 runs (105 to 261 atoms): 42 to 480 s each on 16 vCPUs (AMD EPYC, Intel Xeon).", "HSE06 band edges of Bi₂Te₂S, at listed points and over the zone, in our DFT code (5 atoms): 21 s on 16 vCPUs (Intel Xeon).", "HSE06 band edges of Bi₂Te₂S over the zone, without and with spin–orbit coupling, each started from r²SCAN, in our DFT code (5 atoms): 418 s on 16 vCPUs (Intel Xeon).", "HSE06 band edges of Ba₃P₂O₈, at listed points and over the zone, in our DFT code (13 atoms): 19 s on 16 vCPUs (AMD EPYC)."]}